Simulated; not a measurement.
{"formula": "BaPtIn3", "space_group": "P4/nmm", "property": "plasma frequency and Fermi velocity", "method": {"name": "r²SCAN", "program": "The DFT code and BoltzTraP2 26.3.1", "known_error": "In our tests on 28 metals, its plasma frequencies missed the measured ones by 13% in the median and were mostly too high, most of all in the magnets Fe and FeSn, at 1.7 and 2.6 times the measured."}, "notes": ["BoltzTraP2 interpolated the bands from 495 irreducible k-points. The sums over the Fermi surface are at 300 K, without spin–orbit coupling. The plasma frequency is Drude's, unscreened. All electrons are taken to have one mean free path λ, which isn't calculated. Correlations that make electrons heavier are left out."], "structure": {"origin_choice": 2, "cell": {"a": 4.842, "c": 11.512}, "sites": [["Ba", "2c", 0.25, 0.25, 0.2384], ["Pt", "2c", 0.25, 0.25, 0.889], ["In", "2a", 0.75, 0.25, 0], ["In", "2b", 0.75, 0.25, 0.5], ["In", "2c", 0.25, 0.25, 0.6575]], "relaxed_in": "r²SCAN", "starting_structure": "a guess, made by putting other elements into another crystal's structure, and relaxing or resizing it with learned potentials"}, "values": {"plasma_frequency_eV": 4.09, "rms_fermi_velocity_1e5_m_per_s": 5.84, "resistivity_times_mean_free_path_1e-16_ohm_m2": 19.1, "lowest_plasma_frequency_eV": 2.83, "highest_plasma_frequency_eV": 4.58, "resistivity_times_mean_free_path_along_best_axis_1e-16_ohm_m2": 15.1, "resistivity_times_mean_free_path_along_worst_axis_1e-16_ohm_m2": 40.3}, "ground_state": {"method": "r²SCAN", "program": "dft", "energy_above_hull_meV_per_atom": 0, "magnetic_order": "none"}, "notes_on_the_results": {"notes": ["The plasma frequency is 4.58 eV in the ab plane and 2.83 along c, with a root mean square of 4.09. On their own k-mesh, these sums have 0.51 states per eV and atom at the Fermi level.", "The resistivity times λ is 15.1 × 10⁻¹⁶ Ω m² in the ab plane and 40.3 along c, with a harmonic mean of 19.1."]}, "run_times": {"this_property": ["r²SCAN single point with band energies (10 atoms, 192 k-points, bands at 40 k-points): 18 s on 4 vCPUs (AMD EPYC).", "r²SCAN single point with band energies, 6 runs (10 atoms, 192 k-points): from 10 s (bands at 90 k-points) to 20 s (bands at 320 k-points) on 16 vCPUs (AMD EPYC), summing to 96 s.", "BoltzTraP2, band interpolation and Boltzmann transport, 4 runs (10 atoms, 6 bands): from 4 s (90 irreducible k-points) to 6 s (495 irreducible k-points) on 4 vCPUs (AMD EPYC), summing to 19 s.", "Together these used 28 vCPU-minutes."]}}